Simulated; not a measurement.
{"formula": "Mg2Ni2Al", "space_group": "C2/c", "property": "Bader charges", "method": {"name": "r²SCAN, with Bader's analysis of the density", "program": "our DFT code", "known_error": "In our tests on over 100 crystals, our DFT code's and VASP's mean charges of an element differed by 0.01 e in the median, and by about 0.3 e at most, in perchlorates, where our DFT code's match a calculation with all the electrons."}, "notes": ["A Bader charge is not an oxidation state: in a salt it's usually smaller, and in an alloy it also counts how the atoms share the space.", "Our own script averages the atoms' charges, and gives any maximum of the density on a bond between two like atoms of a non-metal or metalloid to those atoms.", "Electrons between the atoms, as in an electride, count as an atom's unless the density has a maximum there."], "structure": {"cell": {"a": 8.835, "b": 5.032, "c": 7.043, "beta": 103.99}, "sites": [["Mg", "8f", 0.1509, 0.1404, 0.1492], ["Ni", "8f", 0.1337, 0.359, 0.5021], ["Al", "4e", 0, 0.6394, 0.25]], "relaxed_in": "r²SCAN", "starting_structure": "a guess, made by putting other elements into a known structure and scaling its cell"}, "values": {"mean_charges_e": {"Mg": 1.56, "Ni": -2.13, "Al": 1.14}, "mean_basin_volumes_Å3": {"Mg": 6.2, "Ni": 25.7, "Al": 12.2}}, "ground_state": {"method": "r²SCAN", "program": "our DFT code", "energy_above_hull_meV_per_atom": 94, "magnetic_order": "none"}, "run_times": {"this_property": ["Our DFT code, r²SCAN single point with Bader charges (10 atoms, 600 k-points): 9 s on 16 vCPUs (AMD EPYC)."]}}